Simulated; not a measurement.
{"formula": "K4RhO4", "space_group": "C2/m", "property": "magnetic ground state among collinear orders", "method": {"name": "r²SCAN", "program": "dft", "known_error": "On insulators without a U in our tests, it told rightly whether a magnet has a net moment or is an antiferromagnet in 124 of 135, missed measured ordered moments by 0.4 μB on average, and gave an order to 9 of 22 that really have none. Its competing phases and elements may have used any of our builds. Put on one zero, their energies agreed within 0.13 meV per atom in nine of ten, but about one magnetic run in fifty ended in another state."}, "notes": ["The moments are spins alone, and a site's is that within a sphere whose radius is about 0.4 of its atom's shortest bond. That holds only a third to three quarters of a 4d or 5d ion's spin."], "caution": "Some of these results are doubtful; see the notes after them.", "values": {"magnetic_order": "antiferromagnetic", "kind_of_order_is_decided_in_this_method": true, "net_moment_μB_per_formula_unit": 0.0, "site_moments_μB": {"Rh": [1.34, -1.34], "O": [0.29, -0.29]}, "list_of_orders": [{"order": "the ground state's order (spins opposed in half of the Rh–Rh pairs at 5.51 Å and none at 6.09 Å)", "energy_meV_per_magnetic_atom": -1.0}, {"order": "spins opposed in half of the Rh–Rh pairs at 5.51 Å and all at 6.09 Å", "energy_meV_per_magnetic_atom": -1.0}, {"order": "spins opposed in all of the Rh–Rh pairs at 5.51 Å and all at 6.09 Å", "energy_meV_per_magnetic_atom": -0.2}, {"order": "parallel spins", "energy_meV_per_magnetic_atom": 0}]}, "structure": {"cell": {"a": 9.029, "b": 6.308, "c": 6.09, "beta": 104.77}, "sites": [["K", "4i", 0.1904, 0, 0.5864], ["K", "4i", 0.3774, 0, 0.1388], ["Rh", "2a", 0, 0, 0], ["O", "8j", 0.108, 0.2134, 0.2008]], "relaxed_in": "r²SCAN", "starting_structure": "a guess, made by putting other elements into another crystal's structure, and relaxing or resizing it with learned potentials"}, "ground_state": {"method": "r²SCAN", "program": "dft", "energy_above_hull_meV_per_atom": 0}, "notes_on_the_results": {"notes": ["By their coarse meshes of k-points, the list's energies can be several meV off.", "Spins are opposed in half of the Rh–Rh pairs at 5.51 Å and in none at 6.09 Å. The spins form alternating (110) layers, 5.1 Å apart.", "This is the lowest state found from seven collinear starts. The list's distances and energies, per Rh, are from rougher runs with fewer k-points, on the structure relaxed from parallel spins. With the full k-points, and relaxed only where that promised a gain, this state lies 1.0 meV per Rh below parallel spins. Relaxing this order promised next to no gain, so its structure is the one to which the parallel start relaxed. The list leaves out further states, from +0.2 up.", "Without a U, the gap in r²SCAN of a compound with moments on an open d shell can be several times too narrow.", "The ground state leaves out spin–orbit coupling, which is strong on Rh, and can change or remove the moments, and with them the order and any gap."]}}